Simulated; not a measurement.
{"formula": "La5Al3", "space_group": "I4/mcm", "property": "pair of antisites", "of": {"defect": "Al and La on each other's sites", "charge": 0}, "method": {"name": "r²SCAN supercell, relaxed in a fixed cell", "program": "dft", "known_error": "It wasn't checked against measurement; in our tests larger cells changed it by up to 0.52 eV, and may change it by more where the two atoms aren't neighbours or leave their sites."}, "notes": ["Two nearby atoms of unlike elements, from among Al and La, were exchanged in a ferromagnetic supercell of 48 atoms that repeats every 12.7 Å, and all atoms were relaxed in the fixed cell.", "An element's sites are numbered in the order in which the structure lists them."], "caution": "The crystal's structure or ground state is in some doubt; see the notes after the results.", "structure": {"cell": {"a": 12.77, "c": 5.974}, "sites": [["La", "4b", 0, 0.5, 0.25], ["La", "16k", 0.0869, 0.2202, 0], ["Al", "4a", 0, 0, 0.25], ["Al", "8h", 0.16, 0.66, 0]], "relaxed_in": "r²SCAN", "starting_structure": "a guess, made by putting other elements into another crystal's structure, and relaxing or resizing it with learned potentials"}, "values": {"energy_to_exchange_two_nearby_atoms_eV": 0.53}, "ground_state": {"method": "r²SCAN", "program": "dft", "energy_above_hull_meV_per_atom": 43, "magnetic_order": "ferromagnetic", "kind_of_order_is_decided_in_this_method": false}, "notes_on_the_results": {"notes": ["The cheapest pair is Al2–La1 (3.25 Å), whose exchange takes 0.53 eV.", "The mean distance to the atoms that were nearest to each site goes from 3.41 to 3.69 Å with La on Al2's site (1 Al and 9 La, which end at 3.16 to 4.33 Å) and from 3.16 to 3.03 Å with Al on La1's site (3 La and 3 Al, which end at 2.65 to 3.16 Å). Those atoms are each site's nearest before the swap, and needn't be so afterwards. The distances that shorten by 0.4 Å or more, to under 3.6 Å, are 2 Al–La from 4.03 to 3.35 Å, 2 Al–La from 4.03 to 3.59 Å and 1 Al–Al from 3.25 to 2.65 Å. In all, 1 Al and 1 La move by 0.8 to 1.1 Å.", "It changes the crystal's net moment by −0.61 μB.", "One Al lies 6.3 Å away, about as far as the supercell reaches, yet its bond to one La, which is 4.0 Å from the defect, goes from 3.32 to 3.44 Å. So the distortion may be that of the defect and its copies together, and a lone one's may differ. A learned potential (PET-OMat) gave DFT its first guesses, and found no other low minimum by pushing the atoms around this pair, leaving aside any in which it goes back. Also relaxed: Al1–La1 (6.38 Å) from a pushed guess, 0.03 eV higher; Al1–La1 (6.38 Å) from its first guess, 0.05 eV higher; Al1–La1 (7.05 Å), 0.06 eV higher; Al2–La2 (3.48 Å), 0.45 eV higher; Al1–La2 (3.37 Å) from its first guess, 0.88 eV higher; Al1–La2 (3.37 Å) from a pushed guess, 0.94 eV higher; Al2–La2 (3.50 Å), 1.28 eV higher. Part of that comparison is only on the relaxation's coarser k-points. A further pair was relaxed only with that potential, which puts Al2–La2 (3.32 Å) higher, though it can misrank them.", "The remaining notes are on the crystal's structure and ground state.", "The magnetic order is undecided, since a rougher run with opposed spins, which are slight within the atomic spheres, ended near or below parallel spins and wasn't followed up. DFT often gives a metal weak moments that the real one lacks, so this one's may not be real."]}, "run_times": {"this_property": ["The learned potential PET-OMat, relaxations of a supercell with an antisite pair (48 atoms, 7 defect positions): 58 s on 16 vCPUs (AMD EPYC).", "r²SCAN relaxation in a fixed cell, 13 runs (48 atoms, 16 k-points, spin-polarised): from 90 s (5 steps) to 29 min (28 steps) on 16 vCPUs, summing to 93 min.", "r²SCAN single point, 5 runs: from 44 s (16 atoms, 375 k-points, spin-polarised) to 13 min (48 atoms, 5×5×5 k-mesh, spin-polarised) on 16 vCPUs (AMD EPYC), summing to 21 min.", "r²SCAN single point, 2 runs (16 atoms, 48 k-points, spin-polarised): 86 s to 1.7 min each on 4 vCPUs (Intel Xeon).", "Together these used 31 vCPU-hours.", "Its runs, timed or not, include those on the perfect crystal."]}}